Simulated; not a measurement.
{"formula": "Cs2HfSeS2", "space_group": "Cmcm", "property": "orbital make-up of the electronic states", "method": {"name": "r²SCAN+rVV10, with Löwdin's projections of the states", "program": "our DFT code", "known_error": "In our tests on 61 crystals, our DFT code and VASP agreed within 0.05 eV on a centre and 1 point on a share nine times in ten, but another choice of orbitals often changes a share by 10 to 60% of itself, and typically moves a centre by 0.1 eV, or by 0.3 for an early metal's d and 0.7 for a metal's p."}, "notes": ["Our DFT code projects the states on free atoms' orbitals, made orthogonal by Löwdin's method, and our own script averages over energy, so counts and shares are approximate.", "A shell's centre is the mean energy of the middle 80% of its filled states, over all its element's atoms, and its marks are the means around their 10% and 90% points. Its count includes its share of the bonds, so a formally empty shell has one too.", "Energies are from the valence-band top, and states are counted down to −17 eV. A shell may have gaps between its marks, so its centre is a mean and needn't be a level. Weight in a distant band can pull a mark far out, and the centre too.", "The shares of the highest filled and the lowest empty state are means over any states that are degenerate with them. Those within 0.3 eV can differ, since a flatter band nearby can outweigh that state.", "The rest of the states lies in shells that aren't named, such as most elements' outer s, or in no orbital, as between the atoms. Most metals' empty p shells aren't projected on, so their neighbours' counts and shares take in part of that weight.", "The empty d shell of Cs isn't projected on, so the other atoms' shares take in part of that weight.", "These states are calculated without spin–orbit coupling, which would split Cs 5p, Hf 5d and Se 4p.", "The remaining notes are on the crystal's structure and ground state.", "The gap in r²SCAN+rVV10 is typically 20 to 30% too narrow, by our tests."], "structure": {"cell": {"a": 12.585, "b": 9.428, "c": 6.8}, "sites": [["Cs", "8g", 0.1582, 0.1675, 0.25], ["Hf", "4c", 0, 0.5763, 0.25], ["Se", "4c", 0, 0.8393, 0.25], ["S", "8e", 0.3658, 0, 0]], "relaxed_in": "r²SCAN+rVV10", "starting_structure": "a guess, made by putting other elements into another crystal's structure, and relaxing or resizing it with learned potentials"}, "values": {"filled_shells": {"Cs 5p": {"electrons_per_atom": 6.0, "centre_eV": -7.89, "lower_mark_eV": -8.2, "upper_mark_eV": -7.7}, "Hf 5d": {"electrons_per_atom": 2.7, "centre_eV": null, "lower_mark_eV": null, "upper_mark_eV": -1.0}, "Se 4p": {"electrons_per_atom": 4.9, "centre_eV": -1.0, "lower_mark_eV": -1.9, "upper_mark_eV": -0.3}, "S 3p": {"electrons_per_atom": 4.9, "centre_eV": -1.88, "lower_mark_eV": -3.3, "upper_mark_eV": -0.5}}, "shares_within_0.3_eV_of_the_valence_band_top_percent": {"S 3p": 55, "Se 4p": 40, "Hf 5d": 2, "the rest": 3}, "shares_within_0.3_eV_of_the_conduction_band_bottom_percent": {"Hf 5d": 72, "S 3p": 9, "Se 4p": 1, "the rest": 17}, "shares_of_the_highest_filled_state_percent": {"S 3p": 51, "Se 4p": 46, "Hf 5d": 1, "the rest": 2}, "shares_of_the_lowest_empty_state_percent": {"Hf 5d": 72, "S 3p": 8, "Se 4p": 1, "the rest": 20}}, "ground_state": {"method": "r²SCAN+rVV10", "program": "our DFT code", "energy_above_hull_meV_per_atom": 0, "magnetic_order": "none"}, "notes_on_the_results": {"notes": ["Part of Hf 5d lies far down, among the s bands, which pull its lower mark down to −10.4 eV, and can pull its centre too, which comes out at −2.80 eV, so neither is given as a value.", "The highest energy at which Cs 5p holds most of the states is −7.56 eV, and the next band begins 3.50 eV above that."]}, "run_times": {"this_property": ["Our DFT code, r²SCAN+rVV10 single point with density of states (12 atoms, 4×4×4 k-mesh, 8×8×8 k-mesh for the density of states): 37 s on 16 vCPUs (Intel Xeon)."]}}